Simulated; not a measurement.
{"property": "nucleation of a metal on a surface: a small cluster, flat against heaped", "metal": "Nb", "atoms": 6, "substrate": "monolayer MoS₂", "series": ["Nb clusters on monolayer MoS₂, by the number of atoms", "Clusters of 6 atoms on monolayer MoS₂, by the metal", "Clusters of 6 Nb atoms, by the substrate"], "slab": "It's one free-standing layer. Its cell has 48 atoms.", "method": "Plane-wave PAW DFT, with a dipole correction, a 2×2 k-mesh and 0.03 eV of Gaussian smearing, from which the energies are extrapolated to none. r²SCAN+rVV10 (cutoff 450 eV) chose the structures. PBEsol (420 eV) and rev-vdW-DF2 (420 eV) relaxed those again wherever they give a value, with no wider search. Each of these has its own lattice constant. HSE06+D3(BJ) (420 eV) gives single points on r²SCAN+rVV10's structures. In the DFT code each final energy had a search for lower electronic states with collinear spins, which doesn't try every magnetic order. There is no spin–orbit, zero-point or thermal term, and no vibrations were calculated. The free atom is in each method's lowest state, which needn't be the real atom's.", "search": "The learned potentials PET-MAD-S v1.6.0 and PET-OMat-S v1.0.0 (with D3) and a third one relaxed 490 random, grown and altered starts, and any that split or came within 4.3 Å of its periodic image was dropped. r²SCAN+rVV10 at 450 eV on a 1×1 k-mesh shifted off Γ began to relax 22 of their low structures, and went on with 7, of which 3 had the full settings. A potential also chose some of the relaxations' steps, but every structure here ends on DFT's own forces (at most 0.06 eV/Å, or 0.08 in the other relaxed methods).", "definitions": "A cluster is heaped if an atom sits on top of others, or stands over 1.2 Å above one and clearly further from the slab, so an upright one counts. Any other is called flat, and can be tilted, puckered or even three-dimensional. Either may be a saddle. One under which a bond of the slab has parted counts apart, as reacted. Reactions, alloying and defects weren't searched for. But for their difference, the energies are of the lower of flat and heaped, and a positive binding is a gain.", "known_errors": "This method missed our own marks against measurements. In r²SCAN+rVV10, dimers' binding on metals had a median error of 47% (0.09 eV; always guessing the measured median gives 34%), too strong in 6 of 14, with the right sign in 10 of 11 changes over 0.1 eV. Lone atoms' binding, nearly all on metals, had a median error of 26% (0.53 eV; always guessing the measured median gives 15%), too strong in 21 of 26, with the right sign in 48 of 62 changes over 0.1 eV. Whether the flat cluster of six is the lower gave the observed wetting in 50 of 59 pairs, and wrongly said 'wets' in 9 and 'does not wet' in 0, while guessing that metals alone are wetted gets 50. No nitride, silica or passivated face was among these. A search of twice the effort from another seed, on 25 random pairs of this sort, ended over 0.1 eV lower for 8 of 129 structures and as much higher for 1 (by at most 1.2 eV, or 11% of that one's binding against free atoms). It found 6 forms that the first hadn't, and missed 3. With a denser mesh (and a metal one layer thicker) or a wider sheet, the binding per atom of 12 clusters of four against free atoms moved by at most 0.09 eV (2%). Heaped less flat moved by at most 0.11 eV (10% of its mean size), but for one case whose new search missed the lowest heap, by 2.0 eV.", "doubts": ["Some of these results are doubtful; see the notes after them."], "energies_eV": {"heaped less flat, for the whole cluster (positive if flat is lower)": {"PBEsol": -2.09, "HSE06+D3(BJ)": -2.07}, "binding per atom, against lone adatoms": {"r²SCAN+rVV10": 2.03, "HSE06+D3(BJ)": 1.91}, "binding of the last atom, against a lone adatom": {"r²SCAN+rVV10": 3.06}, "energy per atom over the bulk metal": {"r²SCAN+rVV10": 2.1, "PBEsol": 2.07, "rev-vdW-DF2": 2.05}, "binding per atom, against free atoms": {"r²SCAN+rVV10": 4.66, "PBEsol": 5.63, "rev-vdW-DF2": 5.29, "HSE06+D3(BJ)": 4.77}, "binding against two clusters, of 4 and 2 atoms": {"r²SCAN+rVV10": 3.59, "PBEsol": 3.69, "rev-vdW-DF2": 3.51, "HSE06+D3(BJ)": 3.27}, "binding against two clusters, of 3 and 3 atoms": {"r²SCAN+rVV10": 3.12, "PBEsol": 3.24, "rev-vdW-DF2": 3.32}}, "agreement_on_the_sign": {"heaped less flat, for the whole cluster (positive if flat is lower)": "all 4 methods agree", "binding per atom, against lone adatoms": "all 4 methods agree"}, "structures_in_r²SCAN+rVV10": {"surface_cell_ang": [[12.69, 0.0], [6.34, 10.99]], "flat": {"shape": "planar", "raised_atoms": 0, "distances_between_neighbours_ang": [2.88, 2.88, 2.88, 2.88, 2.88, 2.88, 2.99, 2.99, 2.99], "each_atom's_nearest_in_the_slab_ang": ["S 2.34, S 2.39, S 2.39", "S 2.32, S 2.32, S 2.57", "S 2.34, S 2.39, S 2.40", "S 2.34, S 2.39, S 2.39", "S 2.32, S 2.32, S 2.57", "S 2.32, S 2.32, S 2.57"], "heights_over_the_clean_slab's_highest_atom_but_H_ang": [1.5, 1.55, 1.5, 1.5, 1.55, 1.55], "largest_move_of_a_slab_atom_but_H_ang": 0.19, "bader_charge_e": 4.81, "atoms'_Hirshfeld_moments_muB": [-0.1, 0.1, 0.0, 0.0, 0.0, 0.1], "moment_of_the_cell_muB": 0.0, "highest_filled_and_lowest_empty_level_on_the_mesh_from_the_vacuum_eV": [-3.7, -3.41], "binding_within_the_cluster_lifted_off_and_frozen_eV": 13.33, "binding_of_that_frozen_cluster_to_the_slab_eV": 12.21, "distance_to_its_periodic_image_ang": 6.9, "atoms_from_its_middle_ang": ["Nb 0.00 1.73 -0.02", "Nb 2.88 1.66 0.02", "Nb 1.50 -0.86 -0.02", "Nb -1.49 -0.86 -0.02", "Nb 0.00 -3.33 0.02", "Nb -2.88 1.66 0.02"], "nearest_slab_atoms_ang": ["S 3.29 -0.10 -1.42", "S 1.55 2.90 -1.42", "S -1.55 2.90 -1.42", "S -3.28 -0.10 -1.42", "S 1.73 -2.79 -1.42", "S -1.73 -2.79 -1.42", "S 0.00 0.00 -1.60", "S -4.71 2.72 -1.43", "S 0.00 -5.44 -1.43", "S 4.72 2.72 -1.43", "Mo -3.16 1.82 -3.08", "Mo 0.00 -3.65 -3.08", "Mo 3.16 1.82 -3.08", "Mo -1.58 -0.91 -3.17", "Mo 0.00 1.83 -3.17", "Mo 1.58 -0.91 -3.17"]}, "heaped": {"shape": "three-dimensional", "raised_atoms": 2, "distances_between_neighbours_ang": [2.29, 2.48, 2.6, 2.76, 2.76, 2.81, 2.81, 2.88, 2.88, 2.93, 3.05, 3.05], "each_atom's_nearest_in_the_slab_ang": ["S 2.30, S 2.46, S 2.46", "S 3.62", "S 2.34, S 2.41, S 2.53", "S 2.34, S 2.41, S 2.53", "S 4.15", "S 2.41, S 2.41, S 2.69"], "heights_over_the_clean_slab's_highest_atom_but_H_ang": [1.59, 3.67, 1.61, 1.61, 3.79, 1.63], "largest_move_of_a_slab_atom_but_H_ang": 0.21, "bader_charge_e": 3.08, "atoms'_Hirshfeld_moments_muB": [1.1, 0.0, -0.1, -0.1, 0.1, 0.6], "moment_of_the_cell_muB": 2.0, "highest_filled_and_lowest_empty_level_on_the_mesh_from_the_vacuum_eV": [-3.58, -3.42], "binding_within_the_cluster_lifted_off_and_frozen_eV": 19.24, "binding_of_that_frozen_cluster_to_the_slab_eV": 8.74, "distance_to_its_periodic_image_ang": 8.7, "atoms_from_its_middle_ang": ["Nb -2.28 -1.32 -0.73", "Nb -0.93 -0.54 1.36", "Nb 0.76 -1.25 -0.71", "Nb -0.70 1.29 -0.71", "Nb 1.05 0.60 1.47", "Nb 2.10 1.21 -0.69"], "nearest_slab_atoms_ang": ["S -0.80 -0.46 -2.26", "S 2.51 -0.59 -2.22", "S 0.74 2.47 -2.22", "S -2.35 -3.25 -2.25", "S -3.99 -0.41 -2.25", "S 0.83 -3.24 -2.28", "S -2.39 2.34 -2.28", "S 3.99 2.30 -2.26", "Mo 2.39 1.38 -3.81", "Mo -2.39 -1.38 -3.89", "Mo 0.81 -1.38 -3.90", "Mo -0.79 1.39 -3.90"]}}, "states_in_HSE06+D3(BJ)": {"flat": {"moment_of_the_cell_muB": 0.0, "highest_filled_and_lowest_empty_level_on_the_mesh_from_the_vacuum_eV": [-3.73, -3.2]}, "heaped": {"moment_of_the_cell_muB": 2.0, "highest_filled_and_lowest_empty_level_on_the_mesh_from_the_vacuum_eV": [-3.61, -3.18]}, "clean slab": {"band_edges_from_the_vacuum_on_a_3x3_mesh_through_Gamma_eV": [-6.38, -4.23]}, "D3's_part_of_heaped_less_flat_which_can_jump_with_coordination_eV": 0.8}, "lone_adatom": {"binding_against_the_free_atom_eV": {"r²SCAN+rVV10": 2.63, "HSE06+D3(BJ)": 2.85}, "in_r²SCAN+rVV10": {"each_atom's_nearest_in_the_slab_ang": ["S 2.37, S 2.37, S 2.37"], "heights_over_the_clean_slab's_highest_atom_but_H_ang": [1.44], "largest_move_of_a_slab_atom_but_H_ang": 0.16, "bader_charge_e": 1.1, "atoms'_Hirshfeld_moments_muB": [2.6], "moment_of_the_cell_muB": 5.0, "highest_filled_and_lowest_empty_level_on_the_mesh_from_the_vacuum_eV": [-4.23, -3.46]}}, "free_atom's_unpaired_electrons": {"r²SCAN+rVV10": 5.0, "PBEsol": 5.0, "rev-vdW-DF2": 5.0, "HSE06+D3(BJ)": 5.0}, "bulk_metal_cohesive_energy_eV": {"r²SCAN+rVV10": 6.76, "PBEsol": 7.7, "rev-vdW-DF2": 7.34}, "clean_slab_in_r²SCAN+rVV10": {"band_edges_from_the_vacuum_on_a_3x3_mesh_through_Gamma_eV": [-6.16, -4.39]}, "other_runs": "Those of the lone adatom, the clean slab and the other references are in this pair's record of two atoms, and each smaller cluster's in its own.", "notes_on_the_results": {"doubts": ["With 3, 4 and 5 Nb a reacted structure lies lower in r²SCAN+rVV10, so the intact ones that the energies use are only metastable.", "The program questioned the state or energy of the free atom in PBEsol (fractionally_occupied_shell) and the free atom in rev-vdW-DF2 (fractionally_occupied_shell)."]}, "run_times": ["relaxations with a learned potential, and not DFT, 5 runs (54 atoms): 1 to 28 s each on one shared H100.", "search for a cluster's structures on the learned potential PET-MAD-S v1.6.0 (54 atoms): 426 s on 8 vCPUs (Intel Xeon).", "search for a cluster's structures on the learned potential PET-OMat-S v1.0.0 (54 atoms): 328 s on 8 vCPUs (Intel Xeon).", "r²SCAN+rVV10 points of a first look at a cluster, in the DFT code, 13 runs (54 atoms): 153 to 489 s each on 8 vCPUs (AMD EPYC, AMD EPYC 9755, Intel Xeon).", "r²SCAN+rVV10 points of a first look at a cluster (first steps chosen on PET-MAD-S v1.6.0, corrected to them), in the DFT code, 7 runs (54 atoms): 259 to 542 s each on 8 vCPUs (AMD EPYC, AMD EPYC 9755, Intel Xeon).", "r²SCAN+rVV10 points of a first look at a cluster (first steps chosen on PET-OMat-S v1.0.0, corrected to them), in the DFT code, 2 runs (54 atoms): 195 to 284 s each on 8 vCPUs (AMD EPYC 9755, Intel Xeon).", "r²SCAN+rVV10 points that relax a cluster (first steps chosen on PET-MAD-S v1.6.0, corrected to them), in the DFT code, 2 runs (54 atoms): 183 to 203 s each on 8 vCPUs (AMD EPYC 9755, Intel Xeon).", "r²SCAN+rVV10 points that relax a cluster, in the DFT code, 3 runs (54 atoms): 256 to 652 s each on 8 vCPUs (AMD EPYC, Intel Xeon).", "r²SCAN+rVV10 points that relax a cluster (first steps chosen on PET-OMat-S v1.0.0, corrected to them), in the DFT code, 2 runs (54 atoms): 95 to 97 s each on 8 vCPUs (AMD EPYC, AMD EPYC 9755).", "r²SCAN+rVV10 points that relax a cluster, with the search for lower states, in the DFT code, 2 runs (54 atoms): 410 to 2,487 s each on 16 vCPUs (AMD EPYC, AMD EPYC 9755).", "r²SCAN+rVV10 points that relax a cluster, with the search for lower states (first steps chosen on PET-MAD-S v1.6.0, corrected to them), in the DFT code (54 atoms): 454 s on 16 vCPUs (AMD EPYC).", "PBEsol points that relax a cluster, with the search for lower states, in the DFT code, 2 runs (54 atoms): 184 to 435 s each on 16 vCPUs (Intel Xeon).", "rev-vdW-DF2 points that relax a cluster, with the search for lower states, in the DFT code, 2 runs (54 atoms): 122 to 446 s each on 16 vCPUs (AMD EPYC, Intel Xeon).", "HSE06+D3(BJ) single point of a cluster on its slab, with the search for lower states, in the DFT code, 2 runs (54 atoms): 988 to 5,853 s each on 32 vCPUs (AMD EPYC).", "r²SCAN+rVV10 single points of a cluster lifted off its slab, with the search for lower states, in the DFT code, 2 runs (6 atoms): 520 to 754 s each on 8 vCPUs (Intel Xeon)."]}